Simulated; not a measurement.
{"material": "I4₁md NbAs(001) on Pnma CaMnO₃(010)", "family": "metals on semiconductors and insulators", "design": {"substrate": "CaMnO3", "film": "NbAs", "fit": 1}, "method": "One abrupt interface between two stoichiometric slabs in vacuum, at 0 K, with the film strained to the substrate. The bulk runs that line the slabs up are on that build too, but HSE06's edges are from an earlier one, and keep the places that they have there against the middle of r²SCAN+rVV10's gap. Indices are on the axes of each space group's standard setting. Each crystal was relaxed beforehand in r²SCAN+rVV10 in VASP. The learned potential PET-MAD ranked its faces and endings, and with D3 chose the arrangement, and but for magnetic metals and some other magnets set the film's thinning and inner displacements and each slab's far face, which DFT holds as they are. On earlier builds of our DFT code (PAW, 480 eV, dipole correction), r²SCAN+rVV10 first relaxed up to 6 Å on each side of the interface, and the same atoms of each slab alone, for up to three pairs of endings. The reported pair is the one that then had the highest work of separation less the cost of its two cuts, which is the potential's less what the bare slabs gain in DFT. The (001) of NbAs is cut with its metal outermost. Wherever its bare slab's outer plane isn't yet wholly of As, the method starts that slab again with its outer bilayer slid and turned over, so that each Nb lies over an atom of As in the next bilayer, and each As over one of Nb. The film is then joined to the substrate again. PET-MAD, with D3, tries 48 placings of the two relaxed slabs as rigid bodies, and r²SCAN+rVV10 relaxes the best. That cell ends 2.28 J/m² above the first, so the first is reported. In the reported joined cell, NbAs's outer plane is still wholly of Nb. The other bare slab is the search's own, and may not be its lowest. Band edges are those of the unstrained bulk crystals in HSE06, plus any spin–orbit shift, lined up by the atoms' potentials in each slab's middle, and followed to the interface along any field there.", "check_against_measurements": {"summary": "The barriers were compared with published measurements on 249 pairs, whatever face was measured and with a pair's two barriers related by its measured gap, and were 0.45 eV off for electrons and 0.53 for holes (root mean square), with the largest misses on wide gaps. Their differences between two substrates under one metal beat predicting none, though for electrons only narrowly without the gaps of over 5 eV, but those between two metals on one substrate didn't: they were 0.44 eV off against 0.38, though 70% of those measured at 0.2 eV or more had the right sign. The works were compared with those of 62 pairs, mostly from liquid drops on ceramics or glass and then raised by 28% (the median by which the solid metals' calculated surface energies exceed their liquids' measured surface tensions), and were 0.76 J/m² too high on average, most of all on nitrides, SiC and diamond, and their differences were worse than predicting none (1.04 against 0.54 J/m²). The dipole is unchecked. Where two metals' barriers were calculated to differ by 0.65 eV or more, the measured difference was typically a third of that, so a ranking of metals is the calculation's, and may not hold in real contacts. The 25 electron barriers that were calculated at 0.6 eV or less, with 1.5 eV or more for holes, were 0.5 eV too low on average. About a fifth of the library was added after this comparison: most of its magnets, ordered alloys and semimetals, every crystal of over 24 atoms, and those with Pr, Nd or a noble gas. Eleven electron barriers with those metals, seven of them Cr's, were then 0.77 eV off, or 0.43 without Cr on BN, which was 2.2 eV too low. Three more were stopped unfinished.", "properties": {"electron barrier": {"bar": "missed, with an error in a change of substrate of 0.63 eV, against a bar of 0.40 and 1.31 for predicting no change", "least_change_taken_as_resolved": "0.65 eV"}, "hole barrier": {"bar": "missed, with an error in a change of substrate of 0.80 eV, against a bar of 0.40 and 1.71 for predicting no change", "least_change_taken_as_resolved": "0.8 eV"}}, "failed": {"a barrier's change between two metals on one substrate": "an error of 0.44 eV, against a bar of 0.40 and 0.38 for predicting no change", "work of separation": "an error in a change of 1.04 J/m², against a bar of 0.45 and 0.54 for predicting no change"}}, "known_limit": "Against measurements of liquid metals on crystals with a gap, this method's works of separation did worse than predicting no change. They are those of ideal, clean faces, and can be many times the measured ones, above all on diamond, SiC and nitrides.", "warnings": ["Real CaMnO₃ has another antiferromagnetic order than this one.", "HSE06 can miss a magnet's gap by over 1 eV. It makes those of iron(III)'s and chromium(III)'s oxides too wide, and those of manganese(II)'s compounds too narrow.", "Nothing tests how far the two crystals would react in time, or whether this interface could be grown. Other faces, endings or oxygen contents can give very different values."], "caution": "Some of these results are doubtful; see the notes after them.", "substrate": {"formula": "CaMnO3", "space_group": "Pnma", "lattice_lengths_A": [5.281, 7.41, 5.243], "face": "(010)", "cells_in_the_ending": 1, "outer_planes_before_relaxing": "Mn₂O₂, O₂ at 0.5 Å, Ca₂O₂ at 2.1 Å", "on_the_relaxed_bare_face": "each element's outermost atom lies at a depth of 0.0 Å for O, 0.3 Å for Mn and 1.9 Å for Ca", "space_group_note": "The group is that without the spins. The cell was relaxed in a magnetic order of lower symmetry.", "hse06_gap_eV": 1.91, "r2scan_rvv10_gap_without_spin_orbit_coupling_eV": 1.17, "spin_orbit_coupling_included": false, "bare_ionisation_energy_eV": 8.29, "bare_electron_affinity_eV": 6.38}, "film": {"formula": "NbAs", "space_group": "I4_1md", "lattice_lengths_A": [3.454, 3.454, 11.718], "face": "(001)", "cells_in_the_ending": 1, "outer_planes_before_relaxing": "Nb, As at 1.0 Å, Nb at 2.9 Å", "on_the_relaxed_bare_face": "each element's outermost atom lies at a depth of 0.0 Å for As and 1.1 Å for Nb", "note": "The lattice lengths are the unstrained crystal's, and the bare levels the strained film's.", "bare_work_function_eV": 4.39}, "fit": "5 cells of NbAs(001) on 2 of CaMnO₃(010), with [120] along [101], in 55.4 Å² and 160 atoms; the film is strained by −3.3% and −4.0% in the plane and +4.1% along its normal", "values": {"electron_barrier_eV": -0.36, "hole_barrier_eV": 2.27, "work_of_separation_J_per_m2": 3.52, "shortest_distance_across_A": 2.05, "interface_dipole_eV": -1.62}, "standard_errors": {"electron_barrier_eV": 0.36, "hole_barrier_eV": 0.36, "interface_dipole_eV": 0.36}, "definitions": {"electron_barrier_eV": "The substrate's conduction edge less the Fermi level.", "hole_barrier_eV": "The Fermi level less the substrate's valence edge.", "work_of_separation_J_per_m2": "The energy to part the interface into two relaxed slabs, with the film still strained.", "shortest_distance_across_A": "The shortest distance between an atom of the substrate and one of the film.", "interface_dipole_eV": "How far joining raises the film's levels against the substrate's, from where a common vacuum level puts them.", "standard_errors": "Rough allowances for tied endings, a field in a slab, charge in r²SCAN's bands or a semimetal's gap on the k-mesh. They aren't statistical, and leave out the method's own error."}, "search": ["the learned potential PET-MAD, with D3's dispersion, relaxed 32 placings of 2 pairs of endings, and has a work of separation of 3.87 J/m² for this one, against its own bare slabs", "CaMnO₃ ends, before relaxing and in one cell of its face, in Mn₂O₂, O₂ at 0.5 Å, Ca₂O₂ at 2.1 Å", "NbAs ends, before relaxing and in one cell of its face, in Nb, As at 1.0 Å, Nb at 2.9 Å", "the potential has no spin, and was given Ge in place of Mn"], "other_endings": [], "bonding": "shortest distance across 2.05 Å (Nb–O, the film's atom first); contacts within 1.17 times their covalent radii and 0.7 Å of both atoms' shortest: Nb–O 21.7 per nm² at 2.05–2.35 Å, Nb–Mn 9.0 per nm² at 2.51–2.70 Å", "magnetism": ["bulk CaMnO₃ is antiferromagnetic, with 2.7 µB on Mn, which came lowest from 4 collinear starts in VASP's r²SCAN before it was relaxed, by 2 meV for each magnetic atom; longer and non-collinear orders weren't tried, and the real crystal's may differ", "in our DFT code, by Hirshfeld's partition and not in VASP's spheres, its magnetic atoms nearest the interface have 3.2 to 4.0 µB on Mn, against 2.6 µB on Mn at the bare face; inside the slab they have 2.6 to 2.7 µB on Mn", "CaMnO₃'s cells are counted as magnetic ones, and its slab's moments needn't cancel", "with spins started as in the bulk, the joined cell has 2.8 µB, and its parts 0.0"], "moments_of_the_structures_atoms_bohr_magnetons": [-0.04, -0.04, -0.07, -0.07, -0.09, -0.09, -2.65, -2.65, -0.07, -0.07, 0.0, 0.0, 0.0, 0.0, 0.09, 0.09, 2.62, 2.62, 0.08, 0.08, -0.0, -0.0, -0.0, -0.0, -0.09, -0.09, -2.62, -2.62, -0.08, -0.08, 0.0, 0.0, 0.0, 0.0, 0.09, 0.09, 2.67, 2.66, 0.08, 0.08, -0.0, -0.0, -0.01, -0.01, -0.09, -0.09, -2.72, -2.7, -0.08, -0.08, 0.0, 0.0, 0.09, 0.07, 0.09, 0.1, 3.95, 3.19, 0.08, 0.07, -0.04, -0.04, -0.07, -0.07, -0.09, -0.09, -2.65, -2.65, -0.07, -0.07, 0.0, 0.0, 0.0, 0.0, 0.09, 0.09, 2.62, 2.62, 0.08, 0.08, -0.0, -0.0, -0.0, -0.0, -0.09, -0.09, -2.62, -2.62, -0.08, -0.08, 0.0, 0.0, 0.0, 0.0, 0.09, 0.09, 2.66, 2.66, 0.08, 0.08, -0.0, -0.0, -0.01, -0.01, -0.09, -0.09, -2.73, -2.71, -0.08, -0.07, 0.01, 0.0, 0.08, 0.06, 0.07, 0.11, 3.87, 3.17, 0.06, 0.07, -0.0, -0.0, -0.0, -0.0, 0.0, 0.05, 0.01, -0.13, -0.0, -0.0, -0.0, -0.0, 0.0, 0.05, 0.01, -0.1, -0.0, -0.0, -0.0, -0.0, 0.0, 0.04, 0.02, -0.11, -0.0, -0.0, -0.0, -0.0, 0.01, 0.05, 0.0, -0.15, -0.0, -0.0, -0.0, -0.0, 0.0, 0.02, 0.01, -0.19], "structure": {"cell_A": [[5.243, 5.281, 0.0], [-5.243, 5.281, 0.0], [0.0, 0.0, 46.08]], "symbols": "Ca Ca O O O O Mn Mn O O Ca Ca O O O O Mn Mn O O Ca Ca O O O O Mn Mn O O Ca Ca O O O O Mn Mn O O Ca Ca O O O O Mn Mn O O Ca Ca O O O O Mn Mn O O Ca Ca O O O O Mn Mn O O Ca Ca O O O O Mn Mn O O Ca Ca O O O O Mn Mn O O Ca Ca O O O O Mn Mn O O Ca Ca O O O O Mn Mn O O Ca Ca O O O O Mn Mn O O As Nb As Nb As Nb As Nb As Nb As Nb As Nb As Nb As Nb As Nb As Nb As Nb As Nb As Nb As Nb As Nb As Nb As Nb As Nb As Nb", "substrate_atoms": 120, "positions_from_the_learned_potential_A": [[2.57, 5.1, 6.69], [0.06, 7.74, 6.69], [2.39, 2.7, 6.53], [-5.01, 5.34, 6.53], [-1.52, 6.4, 8.19], [-1.1, 9.04, 8.19], [-2.61, 7.92, 8.38], [5.24, 5.28, 8.38], [1.52, 4.17, 8.64], [1.1, 1.53, 8.64], [-2.65, 5.47, 10.27], [0.03, 2.83, 10.27], [-2.29, 7.86, 10.27], [4.91, 5.22, 10.27], [1.1, 1.53, 11.86], [1.52, 4.17, 11.86], [0.0, 0.0, 12.13], [-2.62, 7.92, 12.13], [-1.1, 9.03, 12.39], [-1.52, 6.39, 12.39], [2.66, 5.07, 13.98], [-0.04, 7.71, 13.98], [2.27, 2.69, 13.98], [-4.89, 5.33, 13.98], [-1.52, 6.39, 15.57], [-1.1, 9.03, 15.57], [-2.62, 7.92, 15.83], [0.0, 0.0, 15.83], [1.52, 4.17, 16.09], [1.1, 1.53, 16.09], [-2.66, 5.49, 17.68], [0.04, 2.85, 17.68], [-2.27, 7.87, 17.68], [4.89, 5.23, 17.68], [1.1, 1.53, 19.27], [1.52, 4.17, 19.27], [0.0, 0.0, 19.54], [-2.62, 7.92, 19.54], [-1.1, 9.03, 19.8], [-1.52, 6.39, 19.8], [2.66, 5.07, 21.39], [-0.04, 7.71, 21.39], [2.27, 2.69, 21.39], [-4.89, 5.33, 21.39], [-1.52, 6.41, 23.1], [-1.17, 9.0, 23.14], [-2.68, 7.86, 23.21], [5.23, 5.28, 23.24], [1.52, 4.06, 23.6], [1.09, 1.49, 23.62], [-2.5, 5.18, 25.02], [-0.01, 2.73, 25.39], [-2.24, 7.45, 25.56], [4.71, 5.34, 25.27], [0.76, 1.45, 27.38], [1.68, 4.16, 26.83], [5.12, 5.17, 27.04], [-2.71, 7.54, 27.27], [-0.7, 8.86, 27.83], [-2.23, 5.83, 28.0], [-2.67, 5.1, 6.69], [0.06, 2.46, 6.69], [2.39, 7.98, 6.53], [0.23, 5.34, 6.53], [3.72, 6.4, 8.19], [-1.1, 3.76, 8.19], [-2.61, 2.64, 8.38], [-0.01, 5.28, 8.38], [-3.72, 4.17, 8.64], [1.1, 6.81, 8.64], [2.59, 5.47, 10.27], [0.03, 8.11, 10.27], [-2.29, 2.58, 10.27], [-0.34, 5.22, 10.27], [1.1, 6.81, 11.86], [-3.72, 4.17, 11.86], [0.0, 5.28, 12.13], [2.62, 7.92, 12.13], [-1.1, 3.75, 12.39], [3.72, 6.39, 12.39], [-2.58, 5.07, 13.98], [-0.04, 2.43, 13.98], [2.27, 7.97, 13.98], [0.35, 5.33, 13.98], [3.72, 6.39, 15.57], [-1.1, 3.75, 15.57], [2.62, 7.92, 15.83], [0.0, 5.28, 15.83], [-3.72, 4.17, 16.09], [1.1, 6.81, 16.09], [2.58, 5.49, 17.68], [0.04, 8.13, 17.68], [-2.27, 2.59, 17.68], [-0.35, 5.23, 17.68], [1.1, 6.81, 19.27], [-3.72, 4.17, 19.27], [0.0, 5.28, 19.54], [2.62, 7.92, 19.54], [-1.1, 3.75, 19.8], [3.72, 6.39, 19.8], [-2.58, 5.07, 21.39], [-0.04, 2.43, 21.39], [2.27, 7.97, 21.39], [0.35, 5.33, 21.39], [3.77, 6.37, 22.93], [-1.14, 3.85, 22.91], [-2.58, 2.62, 23.23], [0.04, 5.22, 23.25], [-3.85, 4.12, 23.49], [1.12, 6.71, 23.48], [2.54, 5.58, 25.07], [-0.02, 8.04, 25.01], [-2.2, 2.66, 24.95], [-0.25, 5.12, 25.24], [1.29, 6.86, 26.48], [-3.9, 4.21, 26.44], [0.38, 5.39, 27.04], [1.98, 8.21, 27.52], [-1.43, 3.21, 27.66], [3.56, 5.83, 27.89], [-1.11, 3.59, 39.55], [-2.16, 5.7, 38.53], [-0.58, 5.18, 36.53], [-2.68, 4.12, 35.48], [-2.14, 5.71, 33.49], [-1.06, 3.59, 32.44], [0.54, 3.14, 30.35], [-1.58, 2.02, 29.41], [2.04, 2.53, 39.55], [0.99, 4.64, 38.53], [2.56, 4.12, 36.53], [0.47, 3.07, 35.48], [0.99, 4.66, 33.51], [2.01, 2.54, 32.44], [-1.66, 7.34, 30.51], [-3.67, 6.23, 29.5], [3.09, 5.7, 39.55], [2.04, 7.81, 38.53], [-1.63, 2.01, 36.53], [1.51, 6.24, 35.48], [2.06, 7.82, 33.5], [3.07, 5.71, 32.45], [4.68, 5.22, 30.53], [2.74, 4.16, 29.02], [-4.26, 4.64, 39.55], [-0.06, 1.48, 38.53], [-3.73, 6.23, 36.53], [4.66, 5.18, 35.48], [-0.07, 1.48, 33.51], [-4.26, 4.65, 32.49], [-2.7, 4.09, 30.56], [0.45, 8.37, 29.58], [-0.06, 6.76, 39.55], [-1.11, 8.87, 38.53], [0.47, 8.35, 36.53], [-1.63, 7.29, 35.48], [-1.13, 8.87, 33.5], [-0.04, 6.77, 32.43], [1.51, 6.18, 30.38], [-0.74, 5.22, 29.34]], "relaxed_positions_A": [[2.57, 5.1, 6.69], [0.06, 7.74, 6.69], [2.39, 2.7, 6.53], [-5.01, 5.34, 6.53], [-1.52, 6.4, 8.19], [-1.1, 9.04, 8.19], [-2.61, 7.92, 8.38], [5.24, 5.28, 8.38], [1.52, 4.17, 8.64], [1.1, 1.53, 8.64], [-2.65, 5.47, 10.27], [0.03, 2.83, 10.27], [-2.29, 7.86, 10.27], [4.91, 5.22, 10.27], [1.1, 1.53, 11.86], [1.52, 4.17, 11.86], [0.0, 0.0, 12.13], [-2.62, 7.92, 12.13], [-1.1, 9.03, 12.39], [-1.52, 6.39, 12.39], [2.66, 5.07, 13.98], [-0.04, 7.71, 13.98], [2.27, 2.69, 13.98], [-4.89, 5.33, 13.98], [-1.52, 6.39, 15.57], [-1.1, 9.03, 15.57], [-2.62, 7.92, 15.83], [0.0, 0.0, 15.83], [1.52, 4.17, 16.09], [1.1, 1.53, 16.09], [-2.66, 5.49, 17.68], [0.04, 2.85, 17.68], [-2.27, 7.87, 17.68], [4.89, 5.23, 17.68], [1.1, 1.53, 19.27], [1.52, 4.17, 19.27], [0.0, 0.0, 19.54], [-2.62, 7.92, 19.54], [-1.1, 9.03, 19.8], [-1.52, 6.39, 19.8], [2.66, 5.07, 21.39], [-0.04, 7.71, 21.39], [2.27, 2.69, 21.39], [-4.89, 5.33, 21.39], [-1.53, 6.36, 22.99], [-1.09, 9.02, 23.01], [-2.61, 7.9, 23.23], [5.24, 5.29, 23.22], [1.51, 4.13, 23.52], [1.12, 1.51, 23.52], [-2.64, 5.45, 25.04], [0.03, 2.81, 24.99], [-2.26, 7.81, 25.12], [4.89, 5.3, 25.08], [1.01, 1.79, 27.12], [1.81, 4.37, 26.99], [5.13, 5.5, 26.98], [-2.57, 7.97, 26.98], [-1.07, 9.07, 27.56], [-1.86, 6.32, 27.71], [-2.67, 5.1, 6.69], [0.06, 2.46, 6.69], [2.39, 7.98, 6.53], [0.23, 5.34, 6.53], [3.72, 6.4, 8.19], [-1.1, 3.76, 8.19], [-2.61, 2.64, 8.38], [-0.01, 5.28, 8.38], [-3.72, 4.17, 8.64], [1.1, 6.81, 8.64], [2.59, 5.47, 10.27], [0.03, 8.11, 10.27], [-2.29, 2.58, 10.27], [-0.34, 5.22, 10.27], [1.1, 6.81, 11.86], [-3.72, 4.17, 11.86], [0.0, 5.28, 12.13], [2.62, 7.92, 12.13], [-1.1, 3.75, 12.39], [3.72, 6.39, 12.39], [-2.58, 5.07, 13.98], [-0.04, 2.43, 13.98], [2.27, 7.97, 13.98], [0.35, 5.33, 13.98], [3.72, 6.39, 15.57], [-1.1, 3.75, 15.57], [2.62, 7.92, 15.83], [0.0, 5.28, 15.83], [-3.72, 4.17, 16.09], [1.1, 6.81, 16.09], [2.58, 5.49, 17.68], [0.04, 8.13, 17.68], [-2.27, 2.59, 17.68], [-0.35, 5.23, 17.68], [1.1, 6.81, 19.27], [-3.72, 4.17, 19.27], [0.0, 5.28, 19.54], [2.62, 7.92, 19.54], [-1.1, 3.75, 19.8], [3.72, 6.39, 19.8], [-2.58, 5.07, 21.39], [-0.04, 2.43, 21.39], [2.27, 7.97, 21.39], [0.35, 5.33, 21.39], [3.71, 6.39, 22.98], [-1.1, 3.73, 22.99], [-2.62, 2.64, 23.23], [-0.01, 5.27, 23.23], [-3.73, 4.16, 23.54], [1.11, 6.79, 23.55], [2.61, 5.48, 24.94], [0.05, 8.19, 25.02], [-2.28, 2.59, 25.13], [-0.34, 5.18, 25.08], [0.82, 7.21, 27.12], [-3.78, 4.29, 27.01], [0.1, 5.37, 26.92], [2.54, 8.06, 27.0], [-1.07, 3.79, 27.76], [3.42, 6.4, 27.68], [-1.03, 3.98, 39.35], [-2.08, 6.09, 38.33], [-0.5, 5.57, 36.33], [-2.6, 4.51, 35.28], [-2.07, 6.09, 33.28], [-1.02, 3.98, 32.2], [0.67, 3.46, 30.19], [-1.49, 2.43, 29.25], [2.12, 2.92, 39.35], [1.07, 5.04, 38.33], [2.64, 4.51, 36.33], [0.54, 3.46, 35.28], [1.08, 5.05, 33.28], [2.12, 2.94, 32.24], [-1.54, 7.8, 30.25], [-3.53, 6.62, 29.07], [3.16, 6.09, 39.35], [2.12, 8.2, 38.33], [-1.55, 2.4, 36.33], [1.59, 6.63, 35.28], [2.13, 8.2, 33.28], [3.17, 6.09, 32.18], [4.82, 5.53, 30.16], [2.67, 4.59, 28.89], [-4.18, 5.04, 39.35], [0.02, 1.87, 38.33], [-3.65, 6.63, 36.33], [4.74, 5.57, 35.28], [0.0, 1.89, 33.28], [-4.19, 5.04, 32.25], [-2.78, 4.41, 30.27], [0.58, 8.58, 28.78], [0.02, 7.15, 39.35], [-1.03, 9.26, 38.33], [0.54, 8.74, 36.33], [-1.55, 7.68, 35.28], [-1.03, 9.27, 33.29], [0.02, 7.15, 32.23], [1.53, 6.59, 30.17], [-0.71, 5.54, 29.29]], "largest_force_eV_per_A": 0.058}, "notes_on_the_results": {"warnings": ["Alone, the slab of CaMnO₃ has states deep in its gap, as a face that isn't fully reconstructed does. Its bare levels, the dipole and the work may therefore be far from a real surface's, and so may the line-up where the crystals hardly bond.", "The Fermi level has reached r²SCAN's own conduction band, whose carriers hold it back, so the barriers are less sure. The edges are read just behind the relaxed atoms.", "A negative barrier's size isn't reliable, since the edges were corrected after the charge had settled, and the k-mesh misses the band's extremum. It means that there is little or no barrier, and that the other is about the gap.", "Alone, the slab of NbAs has rearranged, moving an atom of Nb by 2.1 Å. Its bare levels are that slab's, and the work is measured against it.", "The new slab is one more start, and not a search of the face's reconstructions, and the second joined cell is one more placing. A lower joined cell would have a higher work, and could have another line-up and dipole. The comparison with measurements had each search's own bare slabs and joined cell, so it doesn't test a work that is found this way."]}, "run_times": ["structure search with the learned potential PET-MAD and D3 (160 atoms): 388 s on 16 vCPUs (AMD EPYC).", "r²SCAN+rVV10 potentials and edges of a bulk crystal in our DFT code (20 atoms): 11 s on 16 vCPUs (AMD EPYC).", "HSE06 band edges of a bulk crystal in our DFT code (20 atoms): 27 s on 16 vCPUs (AMD EPYC).", "r²SCAN+rVV10 relaxation of a slab in our DFT code, 4 runs (40 to 160 atoms): 70 to 2,302 s each on 16 vCPUs (Intel Xeon).", "r²SCAN+rVV10 single point of a slab in our DFT code (160 atoms): 547 s on 60 vCPUs (Intel Xeon).", "r²SCAN+rVV10 single point of a slab in our DFT code, 2 runs (40 to 120 atoms): 17 to 364 s each on 16 vCPUs (Intel Xeon).", "r²SCAN+rVV10 single point of a slab, with spin, in our DFT code, 2 runs (160 atoms): 203 to 251 s each on 32 vCPUs (AMD EPYC).", "r²SCAN+rVV10 single point of a slab, with spin, in our DFT code (120 atoms): 171 s on 16 vCPUs (AMD EPYC).", "r²SCAN+rVV10 single point of a slab in our DFT code, 2 runs (40 atoms): 27 to 69 s each on 8 vCPUs (AMD EPYC).", "potentials and band edges of a bulk crystal in our DFT code, in r²SCAN+rVV10 (20 atoms): 22 s on 16 vCPUs (Intel Xeon).", "r²SCAN+rVV10 relaxation of a slab in our DFT code (40 atoms): 64 s on 8 vCPUs (AMD EPYC).", "search of a film's placings with the learned potential PET-MAD and D3 (160 atoms): 70 s on 16 vCPUs (Intel Xeon).", "r²SCAN+rVV10 relaxation of a slab in our DFT code (160 atoms): 974 s on 32 vCPUs (AMD EPYC).", "HSE06 band edges of CaMnO₃, at listed points and over the zone, in our DFT code (20 atoms): 33 s on 16 vCPUs (AMD EPYC)."]}